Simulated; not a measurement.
{"series": "Wet etching of Si(OH)₂F–OSi(OH)₃ by H₃PO₄", "what_changes": "the number of explicit waters", "about": "These values are gathered from the members' own records, and the series may have further members that aren't given here. A pair of members is compared in the methods that have both. The methods disagree on it if two put it in opposite orders, each by more than any stated margin, and it's otherwise too close to tell if one is within that margin. Signs are counted likewise. A percentage is null where the mean size is within the margin. Agreement between methods doesn't show that they're right.", "quantities": [{"quantity": "the free-energy barrier at 25 °C, in kJ/mol, as the largest rise from the separate reactants, their complex or an intermediate", "methods_and_checks": ["Each cluster is a free molecule, whose name gives the bond that breaks after a dash, or as atoms 1 and 2 of its SMILES, and one step's rate isn't a film's etch rate. The functionals' values are def2-TZVPD single points by PySCF 2.15.1, in SMD water unless another continuum is named, on B3LYP-D4's structures, which a learned potential proposed, and with B3LYP-D4's vibrations. Any CCSD(T) is Psi4 1.11's DLPNO, with MP2's correction to the basis limit and ωB97M-V's solvation. The separate reactants are the cluster alone, and the etchant with its waters, each at 1 mol/L but for water, which is pure. Every method's barrier is along the path whose top is the lowest found by ωB97M-V, though it may start from a minimum beside that path, and every method's highest free energy is on that same path, which needn't be the lowest by the other methods. These calculations missed their check against measurements. ωB97M-V's barriers are 13 kJ/mol (17%) off on average for molecules in water, and order 49 of 53 clearly different pairs rightly, but its differences are about as far off as the measured ones are large. Against films' etch rates it's 27 kJ/mol (30%) off for Si, Ge and their compounds, and 44 (54%) too low for metals' oxides. It orders only 24 of 35 clear pairs of films rightly, and wrongly makes nitride faster than silica in dilute HF, and Ge slower than Si in H₂O₂."], "members": [{"member": "no further water molecules", "note": "Associative.", "ωB97M-V": 61.0, "PBE0-D3(BJ)": 61.8, "r²SCAN-D4": 59.3, "LC-ωPBE-D3(BJ)": 56.9, "ωB97M-V in C-PCM": 60.1}, {"member": "1 further water molecule", "note": "Associative.", "ωB97M-V": 51.0, "PBE0-D3(BJ)": 58.5, "LC-ωPBE-D3(BJ)": 53.8, "ωB97M-V in C-PCM": 56.5}, {"member": "2 further water molecules", "note": "Associative.", "ωB97M-V": 53.2, "PBE0-D3(BJ)": 56.3, "r²SCAN-D4": 50.3, "LC-ωPBE-D3(BJ)": 50.3, "ωB97M-V in C-PCM": 56.1}, {"member": "3 further water molecules", "note": "Associative.", "ωB97M-V": 51.5, "PBE0-D3(BJ)": 58.7, "r²SCAN-D4": 54.2, "LC-ωPBE-D3(BJ)": 55.7, "ωB97M-V in C-PCM": 55.1}, {"member": "4 further water molecules", "note": "Associative.", "ωB97M-V": 61.6, "PBE0-D3(BJ)": 56.1, "r²SCAN-D4": 53.1, "LC-ωPBE-D3(BJ)": 58.9, "ωB97M-V in C-PCM": 67.4}, {"member": "6 further water molecules", "note": "Associative.", "ωB97M-V": 57.4, "PBE0-D3(BJ)": 59.6, "r²SCAN-D4": 55.4, "ωB97M-V in C-PCM": 69.0}]}, {"quantity": "the path's highest free energy above the separate reactants at 25 °C, in kJ/mol", "methods_and_checks": ["Each cluster is a free molecule, whose name gives the bond that breaks after a dash, or as atoms 1 and 2 of its SMILES, and one step's rate isn't a film's etch rate. The functionals' values are def2-TZVPD single points by PySCF 2.15.1, in SMD water unless another continuum is named, on B3LYP-D4's structures, which a learned potential proposed, and with B3LYP-D4's vibrations. Any CCSD(T) is Psi4 1.11's DLPNO, with MP2's correction to the basis limit and ωB97M-V's solvation. The separate reactants are the cluster alone, and the etchant with its waters, each at 1 mol/L but for water, which is pure. Every method's barrier is along the path whose top is the lowest found by ωB97M-V, though it may start from a minimum beside that path, and every method's highest free energy is on that same path, which needn't be the lowest by the other methods. These calculations missed their check against measurements. ωB97M-V's barriers are 13 kJ/mol (17%) off on average for molecules in water, and order 49 of 53 clearly different pairs rightly, but its differences are about as far off as the measured ones are large. Against films' etch rates it's 27 kJ/mol (30%) off for Si, Ge and their compounds, and 44 (54%) too low for metals' oxides. It orders only 24 of 35 clear pairs of films rightly, and wrongly makes nitride faster than silica in dilute HF, and Ge slower than Si in H₂O₂."], "members": [{"member": "no further water molecules", "ωB97M-V": 61.0, "PBE0-D3(BJ)": 56.2, "r²SCAN-D4": 53.4, "LC-ωPBE-D3(BJ)": 56.9, "ωB97M-V in C-PCM": 55.9}, {"member": "1 further water molecule", "ωB97M-V": 51.0, "PBE0-D3(BJ)": 52.2, "LC-ωPBE-D3(BJ)": 53.8, "ωB97M-V in C-PCM": 52.2}, {"member": "2 further water molecules", "ωB97M-V": 53.2, "PBE0-D3(BJ)": 48.4, "r²SCAN-D4": 41.9, "LC-ωPBE-D3(BJ)": 50.3, "ωB97M-V in C-PCM": 52.4}, {"member": "3 further water molecules", "ωB97M-V": 51.5, "PBE0-D3(BJ)": 52.1, "r²SCAN-D4": 46.5, "LC-ωPBE-D3(BJ)": 55.7, "ωB97M-V in C-PCM": 51.2}, {"member": "4 further water molecules", "ωB97M-V": 61.6, "PBE0-D3(BJ)": 55.3, "r²SCAN-D4": 49.8, "LC-ωPBE-D3(BJ)": 58.9, "ωB97M-V in C-PCM": 67.4}, {"member": "6 further water molecules", "ωB97M-V": 57.4, "PBE0-D3(BJ)": 53.0, "r²SCAN-D4": 48.0, "ωB97M-V in C-PCM": 69.0}]}]}